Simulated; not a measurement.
{"formula": "GdBiO4", "space_group": "C2/c", "property": "effective masses", "method": {"name": "r²SCAN without spin–orbit coupling or phonons, as the bare bands' conductivity masses, averaged over each edge's carriers at 300 K", "program": "The DFT code and BoltzTraP2 26.3.1"}, "notes": ["A carrier's mass is the harmonic mean over directions.", "The distance to the next band is the least at one k-point, among the states within 0.1 eV of the edge.", "Spin–orbit coupling on its heavy atoms can change the masses markedly.", "The moments are held in their order, which a real crystal may have lost at 300 K. Another order, even of nearly the same energy, can halve or double a heavy mass.", "Coordinates of k are in the reciprocal axes of the conventional cell.", "The remaining notes are on the crystal's structure and ground state.", "The gap in r²SCAN is typically 20 to 30% too narrow, by our tests.", "r²SCAN can choose the wrong magnetic order, or give one to a crystal that really has none."], "caution": "Some of these results are doubtful; see the notes after them.", "structure": {"cell": {"a": 7.266, "b": 11.215, "c": 5.268, "beta": 130.62}, "sites": [["Gd", "4e", 0, 0.1359, 0.25], ["Bi", "4e", 0, 0.6015, 0.25], ["O", "8f", 0.1711, 0.2831, 0.6673], ["O", "8f", 0.2429, 0.4719, 0.2311]], "relaxed_in": "r²SCAN", "starting_structure": "a guess, made by putting other elements into another crystal's structure, and relaxing or resizing it with learned potentials"}, "values": {"electron_mass_mₑ": 0.38, "electron_masses_by_direction_mₑ": {"at 2° from c": 0.32, "along b": 0.41, "at 2° from the normal to the bc plane": 0.45}, "electron_density_of_states_mass_mₑ": 0.37, "effective_density_of_conduction_states_at_300_K_per_cm3": 5.6e+18, "conduction_bottom_at": "Γ", "distance_to_the_next_conduction_band_of_its_spin_eV": 1.28, "hole_mass_mₑ": 4.0, "hole_masses_by_direction_mₑ": {"at 20° from c": 2.9, "at 20° from the normal to the bc plane": 4.5, "along b": 5.3}, "hole_density_of_states_mass_mₑ": 4.0, "effective_density_of_valence_states_at_300_K_per_cm3": 2e+20, "valence_top_at": "zone-boundary point k = (0, 1, 0)", "distance_to_the_next_valence_band_of_its_spin_eV": 0.13}, "ground_state": {"method": "r²SCAN", "program": "dft", "energy_above_hull_meV_per_atom": 6, "magnetic_order": "antiferromagnetic"}, "notes_on_the_results": {"notes": ["The gap of these bands, 1.19 eV, is well under HSE06's, 2.21, so their edges may be other states than the real ones, or have other shapes.", "The remaining notes are on the crystal's structure and ground state.", "The crystal lies 6 meV per atom above another structure of this formula, one built by analogy with a form of PrBiO₄, in space group P2_1/c."], "on_the_method": {"known_error": "We have no test on magnets or on bands as narrow as its holes', whose masses depend strongly on the functional, and whose real carriers often hop as small polarons."}}, "run_times": {"this_property": ["r²SCAN single point with band energies, 5 runs (12 atoms, 224 k-points, spin-polarised): from 51 s (bands at 93 k-points) to 2.3 min (bands at 294 k-points) on 16 vCPUs, summing to 7.1 min.", "BoltzTraP2, band interpolation and Boltzmann transport (12 atoms, 10 bands, 522 irreducible k-points): 12 s on 4 vCPUs (AMD EPYC).", "Together these used 1.9 vCPU-hours."]}}